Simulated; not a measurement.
{"series": "Diffusion of C along the Σ3 (112)[1-10] symmetric tilt boundary of metals", "what_changes": "the host", "about": "These values are gathered from the members' own records, and the series may have further members that aren't given here. A pair of members is compared in the methods that have both. The methods disagree on it if two put it in opposite orders, each by more than any stated margin, and it's otherwise too close to tell if one is within that margin. Signs are counted likewise. A percentage is null where the mean size is within the margin. Agreement between methods doesn't show that they're right.", "quantities": [{"quantity": "activation energy in the easiest direction, in eV", "methods_and_checks": [{"for": ["Co (fcc)"], "about": "Each activation energy counts from the lowest state in its own cell, so a boundary that binds the mover can have a higher one than the crystal and still carry more. H, B, C, N and O were made to travel only as interstitials. This sort missed its lab check, of activation energies in metals. Differences between guests in one metal were off by 0.41 eV, or 148% of their measured size. Differences between metals' self-diffusion were off by 0.50 eV, or 54% of their measured size. Most guests' measurements are of the triple product, which includes segregation, and were compared with the route's top over the guest in the perfect crystal. The median of three of our higher-energy boundaries stood for a polycrystal. Each was taken in its easiest direction, though a real polycrystal needs the harder ones too."}, {"for": ["Cu (fcc)", "Nb (bcc)", "Mo (bcc)", "Rh (fcc)", "Ta (bcc)", "W (bcc)", "Ir (fcc)"], "about": "r²SCAN forms and saddles in the DFT code, from a learned potential's search, with the other methods as single points on those structures, scaled to their own lattices. They're at 0 K, with one defect in a small periodic cell. Each activation energy counts from the lowest state in its own cell, so a boundary that binds the mover can have a higher one than the crystal and still carry more. H, B, C, N and O were made to travel only as interstitials. This sort missed its lab check, of activation energies in metals. Differences between guests in one metal were off by 0.41 eV, or 148% of their measured size. Differences between metals' self-diffusion were off by 0.50 eV, or 54% of their measured size. Most guests' measurements are of the triple product, which includes segregation, and were compared with the route's top over the guest in the perfect crystal. The median of three of our higher-energy boundaries stood for a polycrystal. Each was taken in its easiest direction, though a real polycrystal needs the harder ones too."}], "members": [{"member": "Co (fcc)"}, {"member": "Cu (fcc)", "note": "For C as an interstitial, at the boundary: in this narrow cell it can travel through its periodic image, by a closed row of displaced atoms or by leaving a part of itself behind, which is no lone defect's route. Such forms, and the hops whose proposed paths do so, were set aside. ", "r²SCAN": 0.55, "PBEsol": 0.6, "RPBE": 0.49}, {"member": "Nb (bcc)", "note": "For C on a site, at the boundary: in its lowest form the two sides have sheared by 0.5 Å, which one defect couldn't do to a wide boundary, so its energy depends on the cell's coverage.", "r²SCAN": 1.82, "PBEsol": 1.87, "RPBE": 1.77}, {"member": "Mo (bcc)", "r²SCAN": 2.0, "PBEsol": 2.03, "RPBE": 1.88}, {"member": "Rh (fcc)", "r²SCAN": 0.47, "PBEsol": 0.56, "RPBE": 0.43}, {"member": "Ta (bcc)", "note": "For C as an interstitial, at the boundary: at its highest point along [1-10] the two sides have sheared by 0.8 Å, which one defect couldn't do to a wide boundary, so that barrier may depend on the cell's width.", "r²SCAN": 2.07, "PBEsol": 2.09, "RPBE": 2.01}, {"member": "W (bcc)", "r²SCAN": 2.5, "PBEsol": 2.48, "RPBE": 2.32}, {"member": "Ir (fcc)", "r²SCAN": 0.43, "PBEsol": 0.49, "RPBE": 0.41}]}, {"quantity": "segregation energy of the lowest state, in eV (negative where it's bound)", "methods_and_checks": [{"for": ["Co (fcc)"], "about": "Each activation energy counts from the lowest state in its own cell, so a boundary that binds the mover can have a higher one than the crystal and still carry more. H, B, C, N and O were made to travel only as interstitials. This sort missed its lab check, of activation energies in metals. Differences between guests in one metal were off by 0.41 eV, or 148% of their measured size. Differences between metals' self-diffusion were off by 0.50 eV, or 54% of their measured size. Most guests' measurements are of the triple product, which includes segregation, and were compared with the route's top over the guest in the perfect crystal. The median of three of our higher-energy boundaries stood for a polycrystal. Each was taken in its easiest direction, though a real polycrystal needs the harder ones too."}, {"for": ["Cu (fcc)", "Nb (bcc)", "Mo (bcc)", "Rh (fcc)", "Ta (bcc)", "W (bcc)", "Ir (fcc)"], "about": "r²SCAN forms and saddles in the DFT code, from a learned potential's search, with the other methods as single points on those structures, scaled to their own lattices. They're at 0 K, with one defect in a small periodic cell. Each activation energy counts from the lowest state in its own cell, so a boundary that binds the mover can have a higher one than the crystal and still carry more. H, B, C, N and O were made to travel only as interstitials. This sort missed its lab check, of activation energies in metals. Differences between guests in one metal were off by 0.41 eV, or 148% of their measured size. Differences between metals' self-diffusion were off by 0.50 eV, or 54% of their measured size. Most guests' measurements are of the triple product, which includes segregation, and were compared with the route's top over the guest in the perfect crystal. The median of three of our higher-energy boundaries stood for a polycrystal. Each was taken in its easiest direction, though a real polycrystal needs the harder ones too."}], "members": [{"member": "Co (fcc)"}, {"member": "Cu (fcc)", "note": "For C as an interstitial, at the boundary: in this narrow cell it can travel through its periodic image, by a closed row of displaced atoms or by leaving a part of itself behind, which is no lone defect's route. Such forms, and the hops whose proposed paths do so, were set aside. ", "r²SCAN": -0.57, "PBEsol": -0.61, "RPBE": -0.39}, {"member": "Nb (bcc)", "note": "For C on a site, at the boundary: in its lowest form the two sides have sheared by 0.5 Å, which one defect couldn't do to a wide boundary, so its energy depends on the cell's coverage.", "r²SCAN": -0.37, "PBEsol": -0.44, "RPBE": -0.39}, {"member": "Mo (bcc)", "r²SCAN": -1.34, "PBEsol": -1.33, "RPBE": -1.23}, {"member": "Rh (fcc)", "r²SCAN": -0.46, "PBEsol": -0.55, "RPBE": -0.33}, {"member": "Ta (bcc)", "note": "For C as an interstitial, at the boundary: at its highest point along [1-10] the two sides have sheared by 0.8 Å, which one defect couldn't do to a wide boundary, so that barrier may depend on the cell's width.", "r²SCAN": -0.49, "PBEsol": -0.52, "RPBE": -0.47}, {"member": "W (bcc)", "r²SCAN": -1.7, "PBEsol": -1.67, "RPBE": -1.56}, {"member": "Ir (fcc)", "r²SCAN": -1.06, "PBEsol": -1.11, "RPBE": -0.92}]}, {"quantity": "activation energy in the easiest direction less the perfect crystal's, in eV", "methods_and_checks": [{"for": ["Co (fcc)"], "about": "Each activation energy counts from the lowest state in its own cell, so a boundary that binds the mover can have a higher one than the crystal and still carry more. H, B, C, N and O were made to travel only as interstitials. This sort missed its lab check, of activation energies in metals. Differences between guests in one metal were off by 0.41 eV, or 148% of their measured size. Differences between metals' self-diffusion were off by 0.50 eV, or 54% of their measured size. Most guests' measurements are of the triple product, which includes segregation, and were compared with the route's top over the guest in the perfect crystal. The median of three of our higher-energy boundaries stood for a polycrystal. Each was taken in its easiest direction, though a real polycrystal needs the harder ones too."}, {"for": ["Cu (fcc)", "Nb (bcc)", "Mo (bcc)", "Rh (fcc)", "Ta (bcc)", "W (bcc)", "Ir (fcc)"], "about": "r²SCAN forms and saddles in the DFT code, from a learned potential's search, with the other methods as single points on those structures, scaled to their own lattices. They're at 0 K, with one defect in a small periodic cell. Each activation energy counts from the lowest state in its own cell, so a boundary that binds the mover can have a higher one than the crystal and still carry more. H, B, C, N and O were made to travel only as interstitials. This sort missed its lab check, of activation energies in metals. Differences between guests in one metal were off by 0.41 eV, or 148% of their measured size. Differences between metals' self-diffusion were off by 0.50 eV, or 54% of their measured size. Most guests' measurements are of the triple product, which includes segregation, and were compared with the route's top over the guest in the perfect crystal. The median of three of our higher-energy boundaries stood for a polycrystal. Each was taken in its easiest direction, though a real polycrystal needs the harder ones too."}], "members": [{"member": "Co (fcc)"}, {"member": "Cu (fcc)", "note": "For C as an interstitial, at the boundary: in this narrow cell it can travel through its periodic image, by a closed row of displaced atoms or by leaving a part of itself behind, which is no lone defect's route. Such forms, and the hops whose proposed paths do so, were set aside. ", "r²SCAN": -0.61, "PBEsol": -0.6, "RPBE": -0.57}, {"member": "Nb (bcc)", "note": "For C on a site, at the boundary: in its lowest form the two sides have sheared by 0.5 Å, which one defect couldn't do to a wide boundary, so its energy depends on the cell's coverage.", "r²SCAN": 0.43, "PBEsol": 0.43, "RPBE": 0.43}, {"member": "Mo (bcc)", "r²SCAN": 0.68, "PBEsol": 0.7, "RPBE": 0.64}, {"member": "Rh (fcc)", "r²SCAN": -1.15, "PBEsol": -1.26, "RPBE": -1.11}, {"member": "Ta (bcc)", "note": "For C as an interstitial, at the boundary: at its highest point along [1-10] the two sides have sheared by 0.8 Å, which one defect couldn't do to a wide boundary, so that barrier may depend on the cell's width.", "r²SCAN": 0.49, "PBEsol": 0.49, "RPBE": 0.49}, {"member": "W (bcc)", "r²SCAN": 0.89, "PBEsol": 0.92, "RPBE": 0.84}, {"member": "Ir (fcc)", "r²SCAN": -1.12, "PBEsol": -1.24, "RPBE": -1.08}]}, {"quantity": "activation energy of that mover's dilute flux in the easiest direction less the perfect crystal's, in eV (with the segregation energy counted)", "methods_and_checks": [{"for": ["Co (fcc)"], "about": "Each activation energy counts from the lowest state in its own cell, so a boundary that binds the mover can have a higher one than the crystal and still carry more. H, B, C, N and O were made to travel only as interstitials. This sort missed its lab check, of activation energies in metals. Differences between guests in one metal were off by 0.41 eV, or 148% of their measured size. Differences between metals' self-diffusion were off by 0.50 eV, or 54% of their measured size. Most guests' measurements are of the triple product, which includes segregation, and were compared with the route's top over the guest in the perfect crystal. The median of three of our higher-energy boundaries stood for a polycrystal. Each was taken in its easiest direction, though a real polycrystal needs the harder ones too."}, {"for": ["Cu (fcc)", "Nb (bcc)", "Mo (bcc)", "Rh (fcc)", "Ta (bcc)", "W (bcc)", "Ir (fcc)"], "about": "r²SCAN forms and saddles in the DFT code, from a learned potential's search, with the other methods as single points on those structures, scaled to their own lattices. They're at 0 K, with one defect in a small periodic cell. Each activation energy counts from the lowest state in its own cell, so a boundary that binds the mover can have a higher one than the crystal and still carry more. H, B, C, N and O were made to travel only as interstitials. This sort missed its lab check, of activation energies in metals. Differences between guests in one metal were off by 0.41 eV, or 148% of their measured size. Differences between metals' self-diffusion were off by 0.50 eV, or 54% of their measured size. Most guests' measurements are of the triple product, which includes segregation, and were compared with the route's top over the guest in the perfect crystal. The median of three of our higher-energy boundaries stood for a polycrystal. Each was taken in its easiest direction, though a real polycrystal needs the harder ones too."}], "members": [{"member": "Co (fcc)"}, {"member": "Cu (fcc)", "note": "For C as an interstitial, at the boundary: in this narrow cell it can travel through its periodic image, by a closed row of displaced atoms or by leaving a part of itself behind, which is no lone defect's route. Such forms, and the hops whose proposed paths do so, were set aside. ", "r²SCAN": -1.19, "PBEsol": -1.21, "RPBE": -0.97}, {"member": "Nb (bcc)", "note": "For C on a site, at the boundary: in its lowest form the two sides have sheared by 0.5 Å, which one defect couldn't do to a wide boundary, so its energy depends on the cell's coverage.", "r²SCAN": 0.06, "PBEsol": -0.01, "RPBE": 0.04}, {"member": "Mo (bcc)", "r²SCAN": -0.66, "PBEsol": -0.63, "RPBE": -0.6}, {"member": "Rh (fcc)", "r²SCAN": -1.6, "PBEsol": -1.8, "RPBE": -1.44}, {"member": "Ta (bcc)", "note": "For C as an interstitial, at the boundary: at its highest point along [1-10] the two sides have sheared by 0.8 Å, which one defect couldn't do to a wide boundary, so that barrier may depend on the cell's width.", "r²SCAN": 0.0, "PBEsol": -0.03, "RPBE": 0.02}, {"member": "W (bcc)", "r²SCAN": -0.8, "PBEsol": -0.75, "RPBE": -0.71}, {"member": "Ir (fcc)", "r²SCAN": -2.18, "PBEsol": -2.36, "RPBE": -2.0}]}]}